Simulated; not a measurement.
{"formula": "Pd8Bi2As", "space_group": "P4/mmm", "property": "plasma frequency and Fermi velocity", "method": {"name": "r²SCAN", "program": "The DFT code and BoltzTraP2 26.3.1", "known_error": "In our tests on 28 metals, its plasma frequencies missed the measured ones by 13% in the median and were mostly too high, most of all in the magnets Fe and FeSn, at 1.7 and 2.6 times the measured."}, "notes": ["BoltzTraP2 interpolated the bands from 693 irreducible k-points. The sums over the Fermi surface are at 300 K, without spin–orbit coupling. The plasma frequency is Drude's, unscreened. All electrons are taken to have one mean free path λ, which isn't calculated. Correlations that make electrons heavier are left out."], "values": {"plasma_frequency_eV": 3.46, "rms_fermi_velocity_1e5_m_per_s": 3.42, "resistivity_times_mean_free_path_1e-16_ohm_m2": 16.6, "lowest_plasma_frequency_eV": 2.61, "highest_plasma_frequency_eV": 3.81, "resistivity_times_mean_free_path_along_best_axis_1e-16_ohm_m2": 13.5, "resistivity_times_mean_free_path_along_worst_axis_1e-16_ohm_m2": 31.1}, "structure": {"cell": {"a": 4.094, "c": 11.227}, "sites": [["Pd", "2e", 0, 0.5, 0.5], ["Pd", "2g", 0, 0, 0.3198], ["Pd", "4i", 0, 0.5, 0.1294], ["Bi", "2h", 0.5, 0.5, 0.3162], ["As", "1a", 0, 0, 0]], "relaxed_in": "r²SCAN", "starting_structure": "a guess, made by putting other elements into another crystal's structure, and relaxing or resizing it with learned potentials"}, "ground_state": {"method": "r²SCAN", "program": "dft", "energy_above_hull_meV_per_atom": 6, "magnetic_order": "none"}, "notes_on_the_results": {"notes": ["The plasma frequency is 3.81 eV in the ab plane and 2.61 along c, with a root mean square of 3.46. On their own k-mesh, these sums have 0.67 states per eV and atom at the Fermi level.", "The resistivity times λ is 13.5 × 10⁻¹⁶ Ω m² in the ab plane and 31.1 along c, with a harmonic mean of 16.6."]}, "run_times": {"this_property": ["r²SCAN single point with band energies (11 atoms, 256 k-points, bands at 50 k-points): 26 s on 4 vCPUs (AMD EPYC).", "r²SCAN single point with band energies, 6 runs (11 atoms, 256 k-points): from 15 s (bands at 276 k-points) to 36 s (bands at 320 k-points) on 16 vCPUs (AMD EPYC), summing to 2.2 min.", "BoltzTraP2, band interpolation and Boltzmann transport, 4 runs (11 atoms): from 4 s (6 bands, 50 irreducible k-points) to 8 s (8 bands, 693 irreducible k-points) on 4 vCPUs (AMD EPYC), summing to 21 s.", "Together these used 39 vCPU-minutes."]}}